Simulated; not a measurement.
{"reaction": "MoO2(acac)2 + SiH2I2 → MoO2(acac)I + SiH2IOC(CH3)(CHC(CH3)(O))", "what": "Exchange of ligands in the gas: acac on Mo changes places with I on the Si of SiH2I2.", "abbreviations": {"acac": "acetylacetonate, C5H7O2"}, "about": "One reaction of two uncharged molecules in the gas. The first is a precursor for atomic layer or chemical vapour deposition, a fragment of one or the product of its earlier exchanges, and the other a co-reactant, etchant, by-product or radical that it may meet. Such reactions run where doses overlap, and are only analogues of those on a surface. The reaction was listed by rule, so the same pair may react faster in another way, and its molecules may never have been made. Each is taken as a monomer, though some, such as BH3 and many of Al's, dimerise. Formulas show which atoms are joined, and no multiple bonds.", "method": {"program": "PySCF 2.15.1, in Gaussian basis sets with density fitting. Elements beyond Kr have scalar-relativistic core potentials, and lighter ones no relativity.", "search": "The learned potential OrbMol-v2 searched each molecule's shapes, conformers and spins. It sought the path from random guesses with the bonds half made, and by drawing the free molecules together, and followed each saddle down on both sides. Isomers of one complex are taken to interconvert freely.", "structures": "The lowest few forms of each molecule and the lowest path's saddles were relaxed in ωB97X-D3(BJ), in def2-TZVP with def2-SVP on C and H. So were that path's intermediates, and the reactants' complex and the deepest one where the potential binds them by over 34 kJ/mol, in one whole spin. That functional also gave the harmonic vibrations (by finite differences), the dipoles, the Mayer bond orders and the Hirshfeld charges, whose free atoms are spherical, spin-restricted Hartree–Fock ones.", "energies": "Single points on those structures in def2-TZVPD, with no counterpoise correction. ωB97M-V is the main method, and each molecule has the spin that is lowest in it. Open shells are unrestricted, and so is a singlet saddle, pair's complex or molecule with a partly filled d shell, where ωB97X-D3(BJ) finds that lower. Those states were tested for stability only in that functional, from which the others start. The d⁰ molecules of Cr, Ru and Os were tested too, unless a doubt says otherwise, but are taken as open shells only where all four functionals prefer that by 8 kJ/mol or more, since exact exchange favours it. Other singlet molecules are restricted and untested. r²SCAN has no exact exchange, and usually puts barriers too low. Spin–orbit coupling is left out, but for the levels of free O, OH and halogen atoms, which are from separate first-order PBE0 runs in our DFT code.", "thermal_terms": "Ideal gases at 1 bar, of rigid rotors with unscaled harmonic vibrations, each in one conformer. The entropy of modes under about 100 cm⁻¹ is damped by Grimme's formula. All the methods share these terms.", "rates": "Transition-state theory from the free reactants over each saddle, with Eckart's tunnelling. That is in series with their meeting, as hard spheres 5 Å across, and with the products' parting, by detailed balance with such a meeting (or for a single product, with its falling apart at kT/h). They're forward rates, in the limit of high pressure, with any complex in a steady state. An error of 10 kJ/mol changes one eightfold at 300 °C. The shared entropies' error can be tenfold too, and isn't in the spread."}, "known_errors": ["Against measurements on small molecules, ωB97M-V missed three of our five marks. Its reaction enthalpies are off by 7 kJ/mol on average (8%) in 27 cases with no transition metal, which passed, and by 20 (24%) in 14 with one, which missed. Its 16 rates of abstraction are off threefold on average, which passed. Its 12 other rates are off twentyfold, and their changes between like cases by 106%, which missed. The worst are its only two of transition metals: Ti(NMe2)4 with NH3 is ten million times too slow, for no known reason, and Fe(CO)4 with H2, which changes spin, 20,000 times too fast. Its 20 activation energies are off by 7 kJ/mol (42%), which missed. In that order CCSD(T), which lacks that Ti case, is off by 6%, 16%, elevenfold, eightfold and 21%. Four more cases have no calculated rate. Nearly all the rates are of silanes and germanes, and none is of Mo, W, Ru, Rh or Ir, nor of an exchange between centres, a silylation, an addition to an oxo or a transfer of O.", "In 47 random cases with a rate, most of them small, a separate search from other random starts gave one over ten times higher in 1 (2%), by 300,000 times, and over ten times lower in 2.", "DFT refines only the potential's lowest saddle for a stage, unless that fails. "], "molecules": {"MoO2(acac)2": {"spin": "singlet", "reacting_bonds": ["Mo–O 2.00 Å, order 0.58; summed over that group's 2 donor atoms, 0.95"], "charges_e": ["Mo +0.93"], "dipole_D": 7.13, "symmetry_number": 2}, "SiH2I2": {"spin": "singlet", "reacting_bonds": ["Si–I 2.41 Å, order 1.18"], "charges_e": ["Si +0.24"], "dipole_D": 0.84, "symmetry_number": 2}, "MoO2(acac)I": {"spin": "singlet", "reacting_bonds": ["Mo–I 2.65 Å, order 1.09"], "charges_e": ["Mo +0.87"], "dipole_D": 7.92, "symmetry_number": 1}, "SiH2IOC(CH3)(CHC(CH3)(O))": {"spin": "singlet", "reacting_bonds": ["Si–O 1.72 Å, order 0.88; summed over that group's 2 donor atoms, 1.44"], "charges_e": ["Si +0.33"], "dipole_D": 8.19, "symmetry_number": 1}}, "reaction_enthalpy_at_298_K_kJ_mol": {"ωB97M-V": 18.3, "PW6B95-D3(BJ)": 13.8, "PBE0-D3(BJ)": 15.0, "r²SCAN-D4": 21.9, "range": "8.1 kJ/mol, 47% of their mean size", "signs": "agree"}, "of_which_zero_point_kJ_mol": 2.5, "reaction_entropy_at_298_K_J_mol_K": 23.8, "ωB97M-V_reaction_free_energy_at_1_bar_kJ_mol": {"100 °C": 9.4, "200 °C": 7.2, "300 °C": 5.0, "400 °C": 2.8}, "paths": [{"whole_spin": "singlet", "tries": 224, "path": "The lowest that one search found. A lower one may exist.", "another_search": "Those tries were in two searches, and the other's path is 3.4 powers of ten slower at 300 °C in ωB97M-V.", "stages": [{"saddle_between": "the reactants' complex and the products' complex, by descents in DFT", "imaginary_mode_cm-1": "23i", "enthalpy_over_the_free_reactants_at_298_K_kJ_mol": {"ωB97M-V": 25.9, "PW6B95-D3(BJ)": 19.6, "PBE0-D3(BJ)": 22.0, "r²SCAN-D4": 29.8, "range": "10.2 kJ/mol, 42% of their mean size", "signs": "agree"}, "of_which_zero_point_kJ_mol": 6.0, "entropy_at_298_K_J_mol_K": -209.2, "parting": ["Mo–O 1.99 Å, order 0.53; summed over that group's 2 donor atoms, 0.57", "Si–I 2.77 Å, order 0.66"], "forming": ["Mo–I 3.94 Å, order 0.11", "Si–O 1.74 Å, order 0.81"], "charge_on_the_first_reactants_atoms_e": 0.43, "structure_Å": "Mo 0.00 0.00 0.00; C 1.68 -1.45 -3.79; H 1.71 -0.44 -4.23; H 1.41 -2.18 -4.56; H 2.69 -1.68 -3.41; C 0.76 -1.48 -2.62; O 0.84 -0.46 -1.83; C -0.08 -2.57 -2.39; H -0.09 -3.39 -3.10; C -0.79 -2.71 -1.19; C -1.53 -3.97 -0.86; H -0.93 -4.51 -0.12; H -2.50 -3.72 -0.40; H -1.67 -4.60 -1.74; O -0.81 -1.82 -0.27; C 1.77 3.09 -1.99; H 0.97 2.74 -2.67; H 1.34 3.91 -1.39; H 2.62 3.46 -2.58; C 2.14 1.96 -1.07; O 1.20 1.56 -0.29; C 3.43 1.43 -1.09; H 4.14 1.83 -1.81; C 3.90 0.44 -0.22; C 5.29 -0.08 -0.31; H 5.24 -1.17 -0.47; H 5.80 0.09 0.65; H 5.85 0.39 -1.12; O 3.12 -0.03 0.70; O -1.45 0.81 -0.12; O 0.30 -0.24 1.62; I 4.40 0.67 3.47; Si 3.48 -1.18 1.96; H 2.33 -1.53 2.78; H 4.73 -1.93 1.91; I 2.55 -3.00 0.10"}], "lowest_complexes_found": [{"what": "the products' complex", "enthalpy_over_the_free_reactants_at_298_K_kJ_mol": {"ωB97M-V": -50.1, "PW6B95-D3(BJ)": -56.9, "PBE0-D3(BJ)": -48.0, "r²SCAN-D4": -36.0, "range": "20.9 kJ/mol, 44% of their mean size", "signs": "agree"}, "entropy_at_298_K_J_mol_K": -191.7, "parting": ["Mo–O 4.33 Å, order 0.00", "Si–I 6.58 Å, order 0.00"], "forming": ["Mo–I 2.66 Å, order 1.07", "Si–O 1.72 Å, order 0.87; summed over that group's 2 donor atoms, 1.46"], "charge_on_the_first_reactants_atoms_e": 0.29}, {"what": "the reactants' complex", "enthalpy_over_the_free_reactants_at_298_K_kJ_mol": {"ωB97M-V": -30.0, "PW6B95-D3(BJ)": -31.8, "PBE0-D3(BJ)": -29.4, "r²SCAN-D4": -25.1, "range": "6.7 kJ/mol, 23% of their mean size", "signs": "agree"}, "entropy_at_298_K_J_mol_K": -173.7, "parting": ["Mo–O 1.99 Å, order 0.61; summed over that group's 2 donor atoms, 0.98", "Si–I 2.42 Å, order 1.13"], "forming": ["Mo–I 4.40 Å, order 0.00", "Si–O 3.59 Å, order 0.00"], "charge_on_the_first_reactants_atoms_e": 0.07}]}], "rates": {"°C": [100, 200, 300, 400], "log10_rate_constant_cm3_per_molecule_and_s": {"ωB97M-V": [-21.0, -20.2, -19.6, -19.1], "PW6B95-D3(BJ)": [-20.2, -19.5, -19.0, -18.6], "PBE0-D3(BJ)": [-20.5, -19.7, -19.2, -18.8], "r²SCAN-D4": [-21.6, -20.6, -19.9, -19.4], "range": [1.4, 1.1, 0.9, 0.8]}, "ωB97M-V_log10_chance_per_collision": [-11.3, -10.5, -9.9, -9.5], "ωB97M-V_limited_at_300_°C_by": "a saddle", "ωB97M-V_tunnelling_factor_at_the_highest_saddle": [1.0, 1.0, 1.0, 1.0]}, "doubts": ["Some of these results are doubtful; see the notes after them."], "notes_on_the_results": {"doubts": ["Only one of the two searches found the lowest saddle, and it found no other near it. So this pair's saddles are easily missed, and a far lower one may exist."]}, "run_times": ["search over shapes, conformers and spins, with the learned potential OrbMol-v2 (31 atoms): 189 s on 16 vCPUs (AMD EPYC).", "ωB97X-D3(BJ) relaxations and vibrations, and single points in four functionals, in PySCF (31 atoms): 3,719 s on 32 vCPUs (AMD EPYC).", "search over shapes, conformers and spins, with the learned potential OrbMol-v2, 3 runs (5 to 18 atoms): 13 to 79 s each on 4 vCPUs (AMD EPYC, Intel Xeon).", "ωB97X-D3(BJ) relaxations and vibrations, and single points in four functionals, in PySCF (5 atoms): 118 s on 4 vCPUs (AMD EPYC).", "ωB97X-D3(BJ) relaxations and vibrations, and single points in four functionals, in PySCF (18 atoms): 1,415 s on 16 vCPUs (Intel Xeon).", "ωB97X-D3(BJ) relaxations and vibrations, and single points in four functionals, in PySCF (18 atoms): 1,119 s on 8 vCPUs (Intel Xeon).", "search for a reaction's path, with the learned potential OrbMol-v2, 2 runs (36 atoms): 3,367 to 4,362 s each on 16 vCPUs (AMD EPYC).", "ωB97X-D3(BJ) saddle search and vibrations, and single points in four functionals, in PySCF, 2 runs (36 atoms): 38,617 to 46,636 s each on 32 vCPUs (AMD EPYC, Intel Xeon).", "ωB97X-D3(BJ) relaxation of a complex, its vibrations, and single points in four functionals, in PySCF, 4 runs (36 atoms): 13,207 to 24,799 s each on 32 vCPUs (AMD EPYC, Intel Xeon)."]}